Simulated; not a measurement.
{"formula": "Gd4CoI5", "space_group": "P-1", "property": "orbital make-up of the electronic states", "method": {"name": "r²SCAN+rVV10, with Löwdin's projections of the states", "program": "our DFT code", "known_error": "In our tests on 61 crystals, our DFT code and VASP agreed within 0.05 eV on a centre and 1 point on a share nine times in ten, but another choice of orbitals often changes a share by 10 to 60% of itself, and typically moves a centre by 0.1 eV, or by 0.3 for an early metal's d and 0.7 for a metal's p."}, "notes": ["Our DFT code projects the states on free atoms' orbitals, made orthogonal by Löwdin's method, and our own script averages over energy, so counts and shares are approximate.", "A shell's centre is the mean energy of the middle 80% of its filled states, over all its element's atoms, and its marks are the means around their 10% and 90% points. Its count includes its share of the bonds, so a formally empty shell has one too.", "r²SCAN puts Gd's filled 4f states about 3 eV too high, and its empty ones too low.", "Energies are from the Fermi level, and states are counted down to −12 eV, or −17 for Gd 5d and I 5p. A shell may have gaps between its marks, so its centre is a mean and needn't be a level. Weight in a distant band can pull a mark far out, and the centre too.", "Densities of states are of both spins, and are converged to about 5%, except beside narrow peaks and in dips. Those at the Fermi level are averaged over about 0.1 eV, so beside a steep edge they take in its tail.", "The rest of the states lies in shells that aren't named, such as most elements' outer s, or in no orbital, as between the atoms. Most metals' empty p shells aren't projected on, so their neighbours' counts and shares take in part of that weight.", "The d shell of Gd is wide enough to take in part of the neighbours' states, so its weight in the filled states and at the Fermi level can be too high.", "These states are calculated without spin–orbit coupling, which would split Gd 4f and I 5p.", "The remaining notes are on the crystal's structure and ground state.", "Without a U, r²SCAN+rVV10 can turn an insulating oxide or halide with moments into a metal.", "r²SCAN+rVV10 can give a metal moments that are too large, or that the real one lacks, and can choose the wrong order."], "caution": "The crystal's structure or ground state is in some doubt; see the notes after the results.", "values": {"filled_shells": {"Gd 5d": {"electrons_per_atom": 2.2, "centre_eV": -2.66, "lower_mark_eV": null, "upper_mark_eV": -0.5}, "Gd 4f": {"electrons_per_atom": 7.1, "centre_eV": -5.9, "lower_mark_eV": -6.1, "upper_mark_eV": -5.6}, "Co 3d": {"electrons_per_atom": 7.8, "centre_eV": -2.09, "lower_mark_eV": -2.8, "upper_mark_eV": -1.2}, "I 5p": {"electrons_per_atom": 5.3, "centre_eV": -4.49, "lower_mark_eV": -5.7, "upper_mark_eV": -3.4}}, "states_at_the_fermi_level_per_eV_per_atom": 0.13, "mean_states_per_eV_per_atom_in_ranges_from_the_fermi_level": {"−1.5 to 0 eV": 0.4, "−0.3 to 0 eV": 0.28, "0 to 0.3 eV": 0.2, "0 to 1.5 eV": 2.0}, "shares_at_the_fermi_level_percent": {"Gd 5d": 75, "I 5p": 7, "Gd 4f": 5, "Co 3d": 1, "the rest": 12}, "states_at_the_fermi_level_per_eV_per_atom_of_its_element": {"Gd 5d": 0.25, "Gd 4f": 0.017, "Co 3d": 0.013, "I 5p": 0.02}}, "structure": {"cell": {"a": 4.168, "b": 8.815, "c": 9.656, "alpha": 102.87, "beta": 102.29, "gamma": 91.18}, "sites": [["Gd", "2i", 0.1374, 0.0715, 0.2761], ["Gd", "2i", 0.4735, 0.2103, 0.0004], ["Co", "1a", 0, 0, 0], ["I", "1c", 0, 0.5, 0], ["I", "2i", 0.3209, 0.655, 0.6592], ["I", "2i", 0.3361, 0.1727, 0.6516]], "relaxed_in": "r²SCAN+rVV10", "starting_structure": "a guess, made by putting other elements into another crystal's structure, and relaxing or resizing it with learned potentials"}, "ground_state": {"method": "r²SCAN+rVV10", "program": "our DFT code", "energy_above_hull_meV_per_atom": 0, "magnetic_order": "antiferromagnetic"}, "notes_on_the_results": {"notes": ["Part of Gd 5d lies far down, among the s bands, which pull its lower mark down to −7.7 eV, so that isn't given as a value.", "Within 1.5 eV of the Fermi level the density of states, per eV and atom and averaged over about 0.1 eV, is highest (5.37) at +1.45 eV. Within 1.5 eV of the Fermi level it is lowest (0.050) at −0.45 eV.", "The remaining notes are on the crystal's structure and ground state.", "The crystal's relaxation began in space group C2/m with 10 atoms in the primitive cell, and didn't keep that symmetry.", "Against the structure on which the magnetic orders were first compared, the lowest one's relaxation strains the crystal by up to 1.2% and shifts atoms by up to 0.12 Å."]}, "run_times": {"this_property": ["Our DFT code, r²SCAN+rVV10 single point with density of states (20 atoms, 80 k-points, 448-point k-mesh for the density of states, spin-polarised): 19 min on 16 vCPUs (Intel Xeon)."]}}